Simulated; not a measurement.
{"film": "amorphous In–Ga–Zn oxide (In:Ga:Zn = 5:1:6)", "defect": "one F in place of an O", "series": "F atoms in place of O in amorphous In–Ga–Zn oxide (In:Ga:Zn = 5:1:6), from site to site", "method": "Plane-wave PAW DFT in our DFT code, at the one k-point (¼, ¼, ¼) and at the film's own fixed lattice. r²SCAN found the structures, with the middle of a smooth cutoff at 330 eV in the searches and then at 540 eV. HSE06, DD-PBE0 and HISS are single points at those structures, at 510 eV. DD-PBE0 has 1/ε∞ = 0.256 of exact exchange, by the film's calculated ε∞, and HISS is a double range-separated hybrid. An even number of electrons was relaxed without spin, and then tested for a lower magnetic state in r²SCAN, but not in the hybrids. \"HSE06, relaxed\" is no single point, but has each structure converged again in HSE06. At each charge DFT relaxed starting structures about the site. Where a first round of those gave a form of the wanted sort, with an even number of electrons, a learned potential proposed more. The lowest form of that sort was taken, which needn't be the lowest in the cell. Where hops were searched, it then settled, step by step, into any lower minimum that it reaches with its charge kept, either over less than 0.2 eV or, if that minimum is no hop away, by a way no higher than its lowest hop. The film wasn't annealed about it. At +1 it's the ion F⁻ at the chosen O's site, or within 2.5 Å of it. At −1, r²SCAN searched for a form that traps two further electrons on metals, of which one lies within 4.2 Å of that site or of the ion. Where there is none, or the level (+1/−1) lies over the conduction edge, it's a shallow donor as far as this search shows, and any such trap is at most metastable. Its starts had the ion at or beside its site, so that form and level are for an ion that has had no time to diffuse away. Parting into a neutral vacancy and a distant ion is often lower, and is estimated apart, where both were calculated. That adds the vacancy's formation energy to that of the added ion that is its cell's lowest in r²SCAN, with no interaction or barrier. Charge 0 wasn't searched, since all three traps of one electron that we tested gave it to the band in a larger cell. A hop moves the defect by over 1.5 Å, or changes which anions are bonded to each other. It keeps its charge all the way, and in r²SCAN has a barrier back of at least 0.15 eV. Ways on which the charge leaves for a band weren't aimed at, and don't count. A move of under 2.5 Å counts only if the ion both loses a metal and gains one. Changing places with an O was hardly searched. A hop may only cross the void that it's in, and leaving that can take several times as much, so the lowest doesn't show how mobile it is. Its hops were aimed at places between the film's atoms. Most leave its own site vacant, though an O may move in. Those by way of a second vacancy, which may be far lower, weren't searched. A hop's barrier is r²SCAN's highest saddle over the start, with no zero-point energy or correction for images. Where it has several, those within 0.1 eV of that one were tested too, and some lower ones, as where its prefactor is large. Its rate adds the waiting time over any of them that lengthens the wait by a quarter or more in some method. An untested one may still be the slowest. A rate is along that one way, and counts no time in any minimum but the start. A hop's end may fall further. A single hop may be undone, so these aren't the activation energies of diffusion. Climbing-image nudged elastic bands (NEBs) ran towards the likeliest neighbouring minima. A saddle was sought at each hump, and any that converged was relaxed down both sides, until saddles, or NEBs with no hump, joined the two ends, or a few rounds had run. The lowest hops found are given, with each sort of end in turn. Rates are from harmonic transition-state theory with quantum modes and no thermal expansion, times Skodje and Truhlar's tunnelling factor for a parabolic barrier. A prefactor is one saddle's rate divided by exp(−barrier/kT), so it includes the zero-point energy, which the barrier leaves out. Every method's rate has r²SCAN's prefactor, in which any other mode within 15 cm⁻¹ of zero counts as 15. The modes are the whole cell's, at the lower cutoff. Structures and charges are r²SCAN's. A way that was still unjoined after a few rounds of NEBs was dropped, unless those put it under every joined hop, in which case more were run. In, Ga and Zn count as bonded to O, F or N within 2.65, 2.35 and 2.5 Å, and to Cl within 0.35 more. Two anions are bonded within 2.1 Å, or 2.3 with Cl. A metal's count of O leaves out an added O₂. Its bond to O is broken or made if it passes that length by 0.15 Å on both sides.", "film's_making": "The film is modelled by 7 cubic, periodic and stoichiometric cells of 162 atoms, with no surface and no hydrogen of their own. A learned potential cooled each from a melt, at 10 K/ps from 1,900 to 700 K, at no pressure. 1 more of this film's cells was dropped for beginning to crystallise. r²SCAN relaxed the cells to zero pressure, though a cube keeps a shear stress of about 1 GPa, and aged them: it put a vacancy (neutral, and +2) or a proton at each O, or a hydride beside each metal atom, relaxed, undid that and relaxed again, and kept any form that was over 0.04 eV lower with no O–O or metal–metal bond. A wider search can still find lower ones. A sputtered or ALD film isn't made so, and its structure may differ.", "known_errors": "At 14 sites of seven such defects in two compositions, r²SCAN's search was repeated with about twice the starts and paths. Two, of F and Cl in an O's place, found lower starts and hadn't ended. Of the others' 14 lowest barriers, eight stayed within 0.05 eV, and six fell, by 3 to 23%, so a lower hop is often missed. Converged again in cells four times as large, in r²SCAN at the lower cutoff, 13 barriers moved by 0.06 eV (root mean square; 4% of their mean), and one of them by about 20%. Another, which moves 26 atoms, didn't converge there. At the same structures, 94 r²SCAN barriers, none of them O₂'s, differed in VASP by 0.05 eV (root mean square; 4% of their mean), and the oxide ion's by 9%. Against the RPA at the same structures, 131 barriers of F, Cl, N₂ and the oxide ion differed by 8% in r²SCAN, 4% in HSE06, 5% in DD-PBE0 and 14% in HISS (root mean squares, over their mean of 1.3 eV). These defects' prefactors weren't tested, and nor was the harmonic approximation.", "lab_check": "We know of no measured barrier or rate that is surely this defect's, so these values are unchecked.", "cell": {"atoms": "In30 Ga6 Zn36 O90", "side_Å": 12.66, "film's_density_g/cm³": 6.14}, "site": "cell 1, site 149 (In2Zn2), an O that was chosen at random, apart from its cell's others", "charges": [{"charge": "+1", "start": {"it_is": "a fluoride ion", "its_anions": [{"atom": "F", "its_metals_(and_how_many_O_each_has)": "Zn at 2.22 Å (4 O), Zn at 2.25 Å (4 O), In at 2.33 Å (4 O), In at 2.35 Å (4 O)", "Bader_charge_e": -0.81}]}, "search": "18 relaxations at neighbouring places, 18 NEBs and 16 saddles, some of which may be the same", "hops": [{"hop": "F moves to another place", "its_move_Å": 3.33, "its_metals": {"kept": "In", "lost": "InZn2", "gained": "Zn"}, "from_its_site_at_the_start_and_the_end_Å": [0.1, 3.2], "an_O_ends_within_1_Å_of_where_it_was": false, "saddles_on_the_way": 2, "film's_change": {"furthest_move": "F by 3.33 Å", "move_over_0.5_Å": "1 F, 2 O and 2 Zn", "bonds_broken": "2 Zn–O", "bonds_made": "1 In–O and 2 Zn–O"}, "saddle": {"its_unstable_mode_moves_most": "F", "its_anions": [{"atom": "F", "its_metals_(and_how_many_O_each_has)": "Zn at 1.95 Å (4 O), In at 2.22 Å (4 O), Zn at 2.29 Å (4 O)", "Bader_charge_e": -0.81}], "atoms_within_3.5_Å_of_the_moving_F_xyz": "F 0.00 0.00 0.00; Zn -0.97 -0.15 1.68; In 1.34 0.97 -1.48; Zn 0.38 -2.16 -0.64; O 0.36 -0.88 -2.16; O 1.72 1.96 0.39; O -2.66 -0.53 0.27; In -1.98 -0.82 -1.76; O 0.95 -0.12 2.61; O -1.40 1.74 1.69; Zn 2.47 0.65 1.71; Zn -2.48 1.84 -0.03; O -1.50 -2.74 -0.78; O 1.05 -2.89 0.98; O -1.28 -1.93 2.40; O -2.55 1.26 -1.96", "imaginary_wavenumber_cm⁻¹": 88}, "end": {"it_is": "a fluoride ion", "its_anions": [{"atom": "F", "its_metals_(and_how_many_O_each_has)": "In at 2.09 Å (4 O), Zn at 2.20 Å (4 O)", "Bader_charge_e": -0.8}]}, "end_over_the_start_eV": {"r²SCAN": 0.42, "HSE06": 0.38, "DD-PBE0": 0.38, "HISS": 0.37, "HSE06, relaxed": 0.39}, "barrier_eV": {"r²SCAN": 1.19, "HSE06": 1.24, "DD-PBE0": 1.24, "HISS": 1.22, "HSE06, relaxed": 1.26}, "barrier's_range_across_methods": {"eV": 0.07, "percent_of_their_mean": 5}, "repeats": [{"method": "r²SCAN in VASP 6.6.1, with its usual PAW potentials (In_d, Ga_d, Zn, O and F), at 600 eV and at the same k-point and structures. Where a filled level lies within 0.5 eV of the conduction edge, the lower of a singlet and a triplet is taken. A charged cell's PBEsol start warns of BRMIX, as it begins from neutral atoms.", "barrier_eV": 1.23}], "zero-point_change_eV": 0.02, "other_saddles_that_slow_it": [{"over_r²SCAN's_highest_eV": {"r²SCAN": -0.05, "HSE06": -0.08, "DD-PBE0": -0.08, "HISS": -0.04}, "imaginary_wavenumber_cm⁻¹": 91, "zero-point_change_eV": 0.03, "prefactor_THz": {"100 °C": 0.97, "250 °C": 1.1, "400 °C": 1.1}}], "rates": {"100 °C": {"prefactor_THz": 3.4, "log10_of_the_rate_per_second": {"r²SCAN": -3.8, "HSE06": -4.4, "DD-PBE0": -4.4, "HISS": -4.3, "HSE06, relaxed": -4.6}, "range_in_decades": 0.8}, "250 °C": {"prefactor_THz": 4.0, "log10_of_the_rate_per_second": {"r²SCAN": 0.8, "HSE06": 0.4, "DD-PBE0": 0.4, "HISS": 0.4, "HSE06, relaxed": 0.2}, "range_in_decades": 0.5}, "400 °C": {"prefactor_THz": 4.3, "log10_of_the_rate_per_second": {"r²SCAN": 3.3, "HSE06": 3.0, "DD-PBE0": 3.0, "HISS": 3.0, "HSE06, relaxed": 2.9}, "range_in_decades": 0.4}}, "notes": ["Its rates count the other saddle given too, while the barrier and the prefactor beside them are those of r²SCAN's highest alone. A height over it is from single points at both saddles, as the search left them, with spin tested only at a narrow gap. Relaxed HSE06 takes HSE06's."]}], "barriers_of_the_other_hops_that_were_found,_in_r²SCAN_at_the_lower_cutoff_eV": [1.24, 1.26, 1.64, 3.4, 3.63], "notes": ["r²SCAN's search also met a minimum 0.18 eV under the start, with the defect 2.7 Å away and 2 of the atoms moved by over 0.5 Å."]}], "note_on_the_runs": "A run of rough relaxations has up to four, with the time of all and the steps of the longest.", "run_times": ["rough r²SCAN relaxations of a search, in our DFT code, 5 runs (162 atoms): 357 to 1,348 s each on 4 vCPUs (AMD EPYC, Intel Xeon).", "rough r²SCAN bands, with their saddles and descents, in our DFT code, 18 runs (162 atoms): 270 to 8,335 s each on 4 vCPUs (AMD EPYC, Intel Xeon).", "r²SCAN saddle search and single point, in our DFT code (162 atoms): 435 s on 8 vCPUs (Intel Xeon).", "single points in HSE06, DD-PBE0, HISS, with the search for lower states, in our DFT code, 2 runs (162 atoms): 37 to 48 s each on one H100.", "HSE06 saddle search and single point, in our DFT code (162 atoms): 38 s on one H100.", "r²SCAN relaxation and single point, in our DFT code (162 atoms): 238 s on 8 vCPUs (Intel Xeon).", "HSE06 relaxation and single point, in our DFT code (162 atoms): 24 s on one H100.", "the whole cell's rough r²SCAN force constants, by finite differences, in our DFT code, 3 runs (162 atoms): 190 to 209 s each on one H100.", "single points in r²SCAN, HSE06, DD-PBE0, HISS, with the search for lower states, in our DFT code, 2 runs (162 atoms): 46 to 48 s each on one H100."]}